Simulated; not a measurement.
{"material": "P4/mmm CoPt(100) on F-43m AlP(110)", "family": "metals on semiconductors and insulators", "design": {"substrate": "AlP", "film": "CoPt", "fit": 1}, "method": "One abrupt interface between two stoichiometric slabs in vacuum, at 0 K, with the film strained to the substrate. Indices are on the axes of each space group's standard setting. Each crystal was relaxed beforehand in r²SCAN+rVV10 in VASP. The learned potential PET-MAD ranked its faces and endings, and with D3 chose the arrangement, and but for magnetic metals and some other magnets set the film's thinning and inner displacements and each slab's far face, which DFT holds as they are. r²SCAN+rVV10 in our DFT code (PAW, 480 eV, dipole correction) relaxed up to 6 Å on each side of the interface, and the same atoms of each slab alone, for up to three pairs of endings. The values are those of the pair with the highest work of separation less the cost of its two cuts, which is the potential's less what the bare slabs gain in DFT. Band edges are those of the unstrained bulk crystals in HSE06, plus any spin–orbit shift from r²SCAN in VASP, lined up by the atoms' potentials in each slab's middle, and followed to the interface along any field there.", "check_against_measurements": {"summary": "The barriers were compared with published measurements on 249 pairs, whatever face was measured and with a pair's two barriers related by its measured gap, and were 0.45 eV off for electrons and 0.53 for holes (root mean square), with the largest misses on wide gaps. Their differences between two substrates under one metal beat predicting none, though for electrons only narrowly without the gaps of over 5 eV, but those between two metals on one substrate didn't: they were 0.44 eV off against 0.38, though 70% of those measured at 0.2 eV or more had the right sign. The works were compared with those of 62 pairs, mostly from liquid drops on ceramics or glass and then raised by 28% (the median by which the solid metals' calculated surface energies exceed their liquids' measured surface tensions), and were 0.76 J/m² too high on average, most of all on nitrides, SiC and diamond, and their differences were worse than predicting none (1.04 against 0.54 J/m²). The dipole is unchecked. Where two metals' barriers were calculated to differ by 0.65 eV or more, the measured difference was typically a third of that, so a ranking of metals is the calculation's, and may not hold in real contacts. The 25 electron barriers that were calculated at 0.6 eV or less, with 1.5 eV or more for holes, were 0.5 eV too low on average. About a fifth of the library was added after this comparison: most of its magnets, ordered alloys and semimetals, every crystal of over 24 atoms, and those with Pr, Nd or a noble gas. Eleven electron barriers with those metals, seven of them Cr's, were then 0.77 eV off, or 0.43 without Cr on BN, which was 2.2 eV too low. Three more were stopped unfinished.", "properties": {"electron barrier": {"bar": "missed, with an error in a change of substrate of 0.63 eV, against a bar of 0.40 and 1.31 for predicting no change", "least_change_taken_as_resolved": "0.65 eV"}, "hole barrier": {"bar": "missed, with an error in a change of substrate of 0.80 eV, against a bar of 0.40 and 1.71 for predicting no change", "least_change_taken_as_resolved": "0.8 eV"}}, "failed": {"a barrier's change between two metals on one substrate": "an error of 0.44 eV, against a bar of 0.40 and 0.38 for predicting no change", "work of separation": "an error in a change of 1.04 J/m², against a bar of 0.45 and 0.54 for predicting no change"}}, "known_limit": "Against measurements of liquid metals on crystals with a gap, this method's works of separation did worse than predicting no change. They are those of ideal, clean faces, and can be many times the measured ones, above all on diamond, SiC and nitrides. Our DFT code often warns that a k-mesh, which is shifted off Γ, lacks the crystal's symmetry. For 107 bulk crystals with that warning, the HSE06 gaps were within 0.1 eV of VASP's. Its effect on the slabs is untested.", "warnings": ["Nothing tests how far the two crystals would react in time, or whether this interface could be grown. Other faces, endings or oxygen contents can give very different values."], "substrate": {"formula": "AlP", "space_group": "F-43m", "lattice_lengths_A": [5.464, 5.464, 5.464], "face": "(110)", "cells_in_the_ending": 1, "outer_planes_before_relaxing": "AlP, AlP at 1.9 Å", "on_the_relaxed_bare_face": "each element's outermost atom lies at a depth of 0.0 Å for P and 0.6 Å for Al", "hse06_gap_eV": 2.27, "r2scan_rvv10_gap_without_spin_orbit_coupling_eV": 1.86, "spin_orbit_coupling_included": false, "bare_ionisation_energy_eV": 6.29, "bare_electron_affinity_eV": 4.02}, "film": {"formula": "CoPt", "space_group": "P4/mmm", "lattice_lengths_A": [2.672, 2.672, 3.711], "face": "(100)", "cells_in_the_ending": 1, "outer_planes_before_relaxing": "Pt, Co at 1.3 Å, Pt at 2.7 Å", "on_the_relaxed_bare_face": "each element's outermost atom lies at a depth of 0.0 Å for Pt and 1.3 Å for Co", "note": "The lattice lengths are the unstrained crystal's, and the bare levels the strained film's.", "bare_work_function_eV": 4.76}, "fit": "2 cells of CoPt(100) on 1 of AlP(110), with [001] along [1-10], in 21.1 Å² and 40 atoms; the film is strained by +4.1% and +2.2% in the plane and −3.5% along its normal", "values": {"electron_barrier_eV": 1.01, "hole_barrier_eV": 1.25, "work_of_separation_J_per_m2": 2.83, "shortest_distance_across_A": 2.27, "interface_dipole_eV": -0.28}, "standard_errors": {"work_of_separation_J_per_m2": 0.23, "electron_barrier_eV": 0.04, "hole_barrier_eV": 0.04, "interface_dipole_eV": 0.02, "shortest_distance_across_A": 0.06}, "definitions": {"electron_barrier_eV": "The substrate's conduction edge less the Fermi level.", "hole_barrier_eV": "The Fermi level less the substrate's valence edge.", "work_of_separation_J_per_m2": "The energy to part the interface into two relaxed slabs, with the film still strained.", "shortest_distance_across_A": "The shortest distance between an atom of the substrate and one of the film.", "interface_dipole_eV": "How far joining raises the film's levels against the substrate's, from where a common vacuum level puts them.", "standard_errors": "Rough allowances for tied endings, a field in a slab, charge in r²SCAN's bands or a semimetal's gap on the k-mesh. They aren't statistical, and leave out the method's own error."}, "search": ["the learned potential PET-MAD, with D3's dispersion, relaxed 32 placings of 2 pairs of endings, and has a work of separation of 3.15 J/m² for this one", "AlP ends, before relaxing and in one cell of its face, in AlP, AlP at 1.9 Å", "CoPt ends, before relaxing and in one cell of its face, in Pt, Co at 1.3 Å, Pt at 2.7 Å", "CoPt's (100) is (110) on the fcc-like axes that are often used for it", "the potential has no spin, and was given Ni in place of Co", "in the search, ferromagnetic CoPt kept its bulk's structure throughout"], "other_endings": ["in the same DFT with CoPt ending in Co, Pt at 1.3 Å, Co at 2.7 Å, which ranks 0.06 J/m² behind: electron barrier 0.92 eV, hole barrier 1.34 eV, dipole −0.32 eV and work of separation 2.37 J/m², with a bare work function of 4.63 eV for CoPt and Co–P nearest across (its joined cell's furthest atom, of Al, moved 0.24 Å)", "another pair of endings ties with the first, in this ranking or in the potential's alone, so its values could have come first"], "bonding": "shortest distance across 2.27 Å (Pt–P, the film's atom first); contacts within 1.17 times their covalent radii and 0.7 Å of both atoms' shortest: Pt–P 9.5 per nm² at 2.27–2.34 Å, Pt–Al 9.5 per nm² at 2.50–2.56 Å", "structure": {"cell_A": [[3.863, 0.0, 0.0], [0.0, 5.464, 0.0], [0.0, 0.0, 44.8]], "symbols": "Al P Al P Al P Al P Al P Al P Al P Al P Al P Al P Co Pt Co Pt Co Pt Co Pt Co Pt Co Pt Co Pt Co Pt Co Pt Co Pt", "substrate_atoms": 20, "positions_from_the_learned_potential_A": [[1.93, 2.33, 7.58], [3.86, 1.22, 6.97], [3.86, 0.0, 8.99], [1.93, 4.1, 9.09], [1.93, 2.72, 11.03], [0.0, 1.34, 10.99], [0.0, 0.0, 12.93], [1.93, 4.1, 12.93], [1.93, 2.73, 14.86], [0.0, 1.37, 14.86], [0.0, 0.0, 16.8], [1.93, 4.1, 16.8], [1.93, 2.73, 18.73], [0.0, 1.37, 18.73], [3.86, 0.01, 20.67], [1.92, 4.12, 20.63], [1.95, 2.72, 22.5], [0.01, 1.37, 22.62], [3.79, 0.2, 24.68], [1.74, 4.01, 24.41], [3.82, 4.06, 37.83], [1.89, 5.42, 36.54], [3.82, 4.06, 35.25], [1.89, 5.42, 33.96], [3.82, 4.06, 32.67], [1.89, 5.42, 31.38], [3.82, 4.06, 30.09], [1.89, 5.42, 28.8], [3.82, 4.06, 27.51], [1.89, 5.42, 26.22], [3.82, 1.33, 37.83], [1.89, 2.69, 36.54], [3.82, 1.33, 35.25], [1.89, 2.69, 33.96], [3.82, 1.33, 32.67], [1.89, 2.69, 31.38], [3.82, 1.33, 30.09], [1.89, 2.69, 28.8], [3.82, 1.33, 27.51], [1.89, 2.69, 26.22]], "relaxed_positions_A": [[1.93, 2.33, 7.58], [3.86, 1.22, 6.97], [3.86, 0.0, 8.99], [1.93, 4.1, 9.09], [1.93, 2.72, 11.03], [0.0, 1.34, 10.99], [0.0, 0.0, 12.93], [1.93, 4.1, 12.93], [1.93, 2.73, 14.86], [0.0, 1.37, 14.86], [0.0, 0.0, 16.8], [1.93, 4.1, 16.8], [1.93, 2.73, 18.73], [0.0, 1.37, 18.73], [3.86, 0.01, 20.66], [1.93, 4.12, 20.62], [1.94, 2.71, 22.48], [0.0, 1.37, 22.59], [3.78, 0.12, 24.61], [1.78, 4.04, 24.39], [3.82, 4.05, 37.92], [1.89, 5.41, 36.64], [3.82, 4.05, 35.35], [1.89, 5.41, 34.06], [3.82, 4.05, 32.77], [1.89, 5.41, 31.48], [3.82, 4.06, 30.14], [1.88, 5.45, 28.86], [3.82, 4.04, 27.61], [1.9, 5.47, 26.23], [3.82, 1.32, 37.92], [1.89, 2.68, 36.64], [3.82, 1.32, 35.35], [1.89, 2.68, 34.06], [3.82, 1.32, 32.77], [1.89, 2.68, 31.48], [3.82, 1.33, 30.17], [1.89, 2.7, 28.84], [3.82, 1.34, 27.58], [1.87, 2.68, 26.2]], "largest_force_eV_per_A": 0.064}, "run_times": ["structure search with the learned potential PET-MAD and D3 (40 atoms): 106 s on 16 vCPUs (AMD EPYC).", "r²SCAN+rVV10 potentials and edges of a bulk crystal in our DFT code (2 atoms): 12 s on 16 vCPUs (AMD EPYC).", "HSE06 band edges of a bulk crystal in our DFT code (2 atoms): 4 s on 16 vCPUs (AMD EPYC).", "r²SCAN+rVV10 relaxation of a slab in our DFT code, 5 runs (20 to 40 atoms): 25 to 615 s each on 16 vCPUs (AMD EPYC, Intel Xeon).", "r²SCAN+rVV10 single point of a slab in our DFT code, 5 runs (20 to 40 atoms): 23 to 443 s each on 16 vCPUs (Intel Xeon)."]}